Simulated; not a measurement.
{"material": "Pmc2₁ AlGaN₂(010) [wurtzite (10-10)] on Pm-3m Ca₃BiN(100)", "family": "junctions of semiconductors and insulators", "design": {"substrate": "Ca3BiN", "film": "AlGaN2", "fit": 1}, "method": "One abrupt interface between two stoichiometric slabs in vacuum, at 0 K, with the film strained to the substrate. Indices are on the axes of each space group's standard setting. Each crystal was relaxed beforehand in r²SCAN+rVV10 in VASP. The learned potential PET-MAD ranked its faces and endings, and with D3 chose the arrangement, and but for magnetic metals and some other magnets set the film's thinning and inner displacements and each slab's far face, which DFT holds as they are. r²SCAN+rVV10 in our DFT code (PAW, 480 eV, dipole correction) relaxed up to 6 Å on each side of the interface, and the same atoms of each slab alone, for up to three pairs of endings. The values are those of the pair with the highest work of separation less the cost of its two cuts, which is the potential's less what the bare slabs gain in DFT. Band edges are those of the unstrained bulk crystals in HSE06, plus any spin–orbit shift, lined up by the atoms' potentials in each slab's middle, and followed to the interface along any field there. The spin–orbit shifts of Ca₃BiN are HSE06's own, on that build. They're how far the whole zone's edges move, against the mean potential, when the coupling is turned on. The spin–orbit shifts of AlGaN₂ are from r²SCAN in VASP.", "check_against_measurements": {"summary": "The valence offsets were compared with published measurements on 103 pairs, whatever face was measured, and the conduction offsets on 40, many of them derived from measured gaps. They were 0.91 and 0.93 eV off (root mean square). Half of the valence offsets were within 0.38 eV, but 19 missed by over 1 eV, and the worst by 3.9 eV. Sorted afterwards, those with a face that is said to be made neutral by a partly filled plane, or with a warning of a field, did no better than predicting no change, and those with a gap of over 6 eV were about 1.2 eV off. The work and the dipole are unchecked. About a fifth of the library was added after this comparison: most of its magnets, ordered alloys and semimetals, every crystal of over 24 atoms, and those with Pr, Nd or a noble gas.", "properties": {"valence offset": {"bar": "missed, with a mean error in a change of 0.92 eV, against a bar of 0.35 and 1.76 for predicting no change", "least_change_taken_as_resolved": "0.95 eV"}, "conduction offset": {"bar": "missed, with a mean error in a change of 0.70 eV, against a bar of 0.35 and 1.42 for predicting no change", "least_change_taken_as_resolved": "0.95 eV"}}}, "warnings": ["Under this face, AlGaN₂'s ordered cell has planes with unlike shares of Ga and Al, where a random alloy's are alike. So its bare levels and the values belong to this ordering and ending, and needn't be the alloy's.", "AlGaN₂ is a small ordered cell, which stands for a crystal whose mixed atoms are usually disordered. Its gap and band edges may differ from a random one's by a few tenths of an eV.", "Nothing tests how far the two crystals would react in time, or whether this interface could be grown. Other faces, endings or oxygen contents can give very different values."], "caution": "Some of these results are doubtful; see the notes after them.", "substrate": {"formula": "Ca3BiN", "space_group": "Pm-3m", "lattice_lengths_A": [4.877, 4.877, 4.877], "face": "(100)", "cells_in_the_ending": 2, "outer_planes_before_relaxing": "Ca₂N, Ca₂Bi₂ at 2.4 Å", "on_the_relaxed_bare_face": "each element's outermost atom lies at a depth of 0.0 Å for Ca, 0.1 Å for N and 2.3 Å for Bi", "hse06_gap_eV": 0.6, "r2scan_rvv10_gap_without_spin_orbit_coupling_eV": 0.7, "spin_orbit_coupling_included": true, "bare_ionisation_energy_eV": 2.08, "bare_electron_affinity_eV": 1.48}, "film": {"formula": "AlGaN2", "space_group": "Pmc2_1", "lattice_lengths_A": [3.141, 5.435, 5.088], "face": "(010)", "cells_in_the_ending": 1, "outer_planes_before_relaxing": "GaN, AlN at 0.9 Å, AlN at 2.7 Å", "on_the_relaxed_bare_face": "each element's outermost atom lies at a depth of 0.0 Å for N, 0.2 Å for Ga and 0.7 Å for Al", "note": "The lattice lengths are the unstrained crystal's, and the bare levels the strained film's.", "hse06_gap_eV": 4.39, "r2scan_rvv10_gap_without_spin_orbit_coupling_eV": 3.55, "spin_orbit_coupling_included": true, "bare_ionisation_energy_eV": 6.74, "bare_electron_affinity_eV": 2.36}, "fit": "3 cells of AlGaN₂(010) on 2 of Ca₃BiN(100), with [001] along [001], in 47.6 Å² and 146 atoms; the film is strained by +3.5% and −4.1% in the plane and +0.1% along its normal", "values": {"valence_offset_eV": -4.08, "conduction_offset_eV": -0.3, "work_of_separation_J_per_m2": 1.57, "shortest_distance_across_A": 1.87, "interface_dipole_eV": 0.58, "alignment": "staggered (type II), with the lower conduction edge in AlGaN₂ and the higher valence edge in Ca₃BiN"}, "standard_errors": {}, "definitions": {"valence_offset_eV": "The film's valence edge less the substrate's.", "conduction_offset_eV": "The film's conduction edge less the substrate's.", "work_of_separation_J_per_m2": "The energy to part the interface into two relaxed slabs, with the film still strained.", "shortest_distance_across_A": "The shortest distance between an atom of the substrate and one of the film.", "interface_dipole_eV": "How far joining raises the film's levels against the substrate's, from where a common vacuum level puts them."}, "search": ["the learned potential PET-MAD, with D3's dispersion, relaxed 32 placings of 2 pairs of endings, and has a work of separation of 1.85 J/m² for this one", "Ca₃BiN(100) is made neutral by a partly filled outer plane, and ends, before relaxing and in 2 cells of its face, in Ca₂N, Ca₂Bi₂ at 2.4 Å", "AlGaN₂ ends, before relaxing and in one cell of its face, in GaN, AlN at 0.9 Å, AlN at 2.7 Å", "AlGaN₂'s indices are on its ordered cell's axes, and its (010) is the (10-10) face of its parent wurtzite"], "other_endings": ["in the same DFT with Ca₃BiN ending in CaBi, Ca₄N₂ at 2.4 Å, which ranks 0.68 J/m² behind: valence offset −2.35 eV, conduction offset +1.44 eV, dipole +0.79 eV and work of separation 1.03 J/m², with a bare ionisation energy of 3.61 eV for Ca₃BiN and N–Ca nearest across (its joined cell's furthest atom, of Ca, moved 0.34 Å)"], "bonding": "shortest distance across 1.87 Å (Ga–N, the film's atom first); contacts within 1.17 times their covalent radii and 0.7 Å of both atoms' shortest: Ga–N 2.1 per nm² at 1.87 Å, N–Ca 8.4 per nm² at 2.57–2.61 Å, Al–Ca 4.2 per nm² at 2.87 Å", "structure": {"cell_A": [[0.0, 4.877, 0.0], [-9.754, 0.0, 0.0], [0.0, 0.0, 60.48]], "symbols": "Ca Ca N Ca Bi Ca Bi Ca Ca N Ca Ca N Ca Bi Ca Bi Ca Ca N Ca Ca N Ca Bi Ca Bi Ca Ca N Ca Ca N Ca Bi Ca Bi Ca Ca N Ca Ca N Ca Bi Ca Bi Ca Ca N Ga N Al N N Al N Ga Ga N Al N N Al N Ga Ga N Al N N Al N Ga Ga N Al N N Al N Ga Ga N Al N N Al N Ga Ga N Al N N Al N Ga Ga N Al N N Al N Ga Ga N Al N N Al N Ga Ga N Al N N Al N Ga Ga N Al N N Al N Ga Ga N Al N N Al N Ga Ga N Al N N Al N Ga", "substrate_atoms": 50, "positions_from_the_learned_potential_A": [[-0.31, 2.44, 7.15], [-2.96, 4.87, 7.08], [-2.41, 2.44, 7.15], [-2.73, 2.44, 9.44], [-9.69, 4.88, 9.32], [-7.14, 2.44, 9.59], [-4.94, 4.87, 9.63], [-0.03, 2.44, 11.83], [-2.43, 4.88, 11.89], [-2.43, 2.44, 11.95], [-4.86, 2.44, 12.0], [-7.33, 0.0, 11.93], [-7.33, 2.44, 11.89], [-2.44, 2.44, 14.35], [0.0, 0.0, 14.35], [-7.32, 2.44, 14.35], [-4.88, 0.0, 14.35], [0.0, 2.44, 16.79], [-2.44, 0.0, 16.79], [-2.44, 2.44, 16.79], [-4.88, 2.44, 16.79], [-7.32, 0.0, 16.79], [-7.32, 2.44, 16.79], [-2.44, 2.44, 19.22], [0.0, 0.0, 19.22], [-7.32, 2.44, 19.22], [-4.88, 0.0, 19.22], [0.0, 2.44, 21.66], [-2.44, 0.0, 21.66], [-2.44, 2.44, 21.66], [-4.88, 2.44, 21.66], [-7.32, 0.0, 21.66], [-7.32, 2.44, 21.66], [-2.44, 2.44, 24.1], [0.0, 0.0, 24.1], [-7.32, 2.44, 24.1], [-4.88, 0.0, 24.1], [-9.71, 2.43, 26.56], [-2.43, 0.0, 26.51], [-2.44, 2.44, 26.54], [-4.91, 2.43, 26.55], [-7.31, 0.0, 26.61], [-7.31, 2.44, 26.49], [-2.43, 2.45, 28.88], [-0.08, 4.87, 28.8], [-7.3, 2.44, 29.22], [-4.8, 4.87, 28.8], [-5.68, 0.3, 31.71], [-8.86, 0.26, 31.7], [-7.29, 2.08, 31.53], [-0.77, 0.3, 53.21], [-0.77, 2.1, 53.4], [-2.39, 2.59, 52.65], [-2.39, 4.45, 52.55], [-2.39, 2.03, 50.8], [-2.39, 0.17, 50.72], [-0.77, 4.52, 49.92], [-0.77, 2.58, 49.89], [-0.77, 0.16, 48.04], [-0.77, 2.09, 48.0], [-2.39, 2.6, 47.15], [-2.39, 4.46, 47.13], [-2.39, 2.02, 45.36], [-2.39, 0.16, 45.34], [-0.77, 4.53, 44.49], [-0.77, 2.59, 44.45], [-0.77, 0.16, 42.6], [-0.77, 2.09, 42.56], [-2.39, 2.6, 41.71], [-2.39, 4.46, 41.69], [-2.39, 2.02, 39.92], [-2.39, 0.16, 39.9], [-0.77, 4.53, 39.05], [-0.77, 2.59, 39.01], [-0.78, 0.15, 37.17], [-0.76, 2.1, 37.1], [-2.39, 2.61, 36.32], [-2.39, 4.48, 36.18], [-2.39, 2.06, 34.44], [-2.39, 0.19, 34.35], [-0.7, 4.59, 33.57], [-0.73, 2.76, 33.87], [-4.02, 0.3, 53.21], [-4.02, 2.1, 53.4], [-5.64, 2.59, 52.65], [-5.64, 4.45, 52.55], [-5.64, 2.03, 50.8], [-5.64, 0.17, 50.72], [-4.02, 4.52, 49.92], [-4.02, 2.58, 49.89], [-4.02, 0.16, 48.04], [-4.02, 2.09, 48.0], [-5.64, 2.6, 47.15], [-5.64, 4.46, 47.13], [-5.64, 2.02, 45.36], [-5.64, 0.16, 45.34], [-4.02, 4.53, 44.49], [-4.02, 2.59, 44.45], [-4.02, 0.16, 42.6], [-4.02, 2.09, 42.56], [-5.64, 2.6, 41.71], [-5.64, 4.46, 41.69], [-5.64, 2.02, 39.92], [-5.64, 0.16, 39.9], [-4.02, 4.53, 39.05], [-4.02, 2.59, 39.01], [-4.01, 0.15, 37.17], [-4.02, 2.09, 37.1], [-5.67, 2.6, 36.3], [-5.65, 4.47, 36.29], [-5.67, 2.04, 34.46], [-5.7, 0.16, 34.53], [-4.09, 4.59, 33.56], [-4.06, 2.76, 33.87], [-7.27, 0.3, 53.21], [-7.27, 2.1, 53.4], [-8.89, 2.59, 52.65], [-8.89, 4.45, 52.55], [-8.89, 2.03, 50.8], [-8.9, 0.17, 50.72], [-7.27, 4.52, 49.92], [-7.27, 2.58, 49.89], [-7.27, 0.16, 48.04], [-7.27, 2.09, 48.0], [-8.9, 2.6, 47.15], [-8.9, 4.46, 47.13], [-8.9, 2.02, 45.36], [-8.9, 0.16, 45.34], [-7.27, 4.53, 44.49], [-7.27, 2.59, 44.45], [-7.27, 0.16, 42.6], [-7.27, 2.09, 42.56], [-8.9, 2.6, 41.71], [-8.9, 4.46, 41.69], [-8.9, 2.02, 39.92], [-8.9, 0.16, 39.9], [-7.27, 4.53, 39.05], [-7.27, 2.59, 39.01], [-7.27, 0.15, 37.21], [-7.27, 2.08, 37.13], [-8.87, 2.6, 36.3], [-8.89, 4.47, 36.29], [-8.87, 2.04, 34.47], [-8.84, 0.16, 34.53], [-7.27, 4.55, 33.59], [-7.28, 2.63, 33.34]], "relaxed_positions_A": [[-0.31, 2.44, 7.15], [-2.96, 4.87, 7.08], [-2.41, 2.44, 7.15], [-2.73, 2.44, 9.44], [-9.69, 4.88, 9.32], [-7.14, 2.44, 9.59], [-4.94, 4.87, 9.63], [-0.03, 2.44, 11.83], [-2.43, 4.88, 11.89], [-2.43, 2.44, 11.95], [-4.86, 2.44, 12.0], [-7.33, 0.0, 11.93], [-7.33, 2.44, 11.89], [-2.44, 2.44, 14.35], [0.0, 0.0, 14.35], [-7.32, 2.44, 14.35], [-4.88, 0.0, 14.35], [0.0, 2.44, 16.79], [-2.44, 0.0, 16.79], [-2.44, 2.44, 16.79], [-4.88, 2.44, 16.79], [-7.32, 0.0, 16.79], [-7.32, 2.44, 16.79], [-2.44, 2.44, 19.22], [0.0, 0.0, 19.22], [-7.32, 2.44, 19.22], [-4.88, 0.0, 19.22], [0.0, 2.44, 21.66], [-2.44, 0.0, 21.66], [-2.44, 2.44, 21.66], [-4.88, 2.44, 21.66], [-7.32, 0.0, 21.66], [-7.32, 2.44, 21.66], [-2.44, 2.44, 24.1], [0.0, 0.0, 24.1], [-7.32, 2.44, 24.1], [-4.88, 0.0, 24.1], [-9.72, 2.43, 26.54], [-2.44, -0.01, 26.48], [-2.44, 2.43, 26.54], [-4.9, 2.43, 26.54], [-7.31, -0.0, 26.59], [-7.31, 2.43, 26.56], [-2.44, 2.42, 28.86], [-0.08, 4.85, 28.8], [-7.31, 2.45, 29.15], [-4.79, 4.85, 28.8], [-5.67, 0.33, 31.67], [-8.88, 0.28, 31.66], [-7.3, 2.09, 31.55], [-0.77, 0.33, 53.22], [-0.77, 2.13, 53.41], [-2.4, 2.61, 52.66], [-2.4, 4.48, 52.56], [-2.4, 2.06, 50.81], [-2.4, 0.19, 50.73], [-0.77, 4.55, 49.93], [-0.77, 2.6, 49.9], [-0.77, 0.18, 48.05], [-0.77, 2.12, 48.01], [-2.4, 2.62, 47.16], [-2.4, 4.49, 47.14], [-2.4, 2.05, 45.37], [-2.4, 0.18, 45.35], [-0.77, 4.56, 44.5], [-0.77, 2.62, 44.46], [-0.77, 0.18, 42.62], [-0.77, 2.12, 42.57], [-2.4, 2.62, 41.73], [-2.4, 4.49, 41.7], [-2.4, 2.05, 39.94], [-2.4, 0.18, 39.91], [-0.77, 4.56, 39.06], [-0.77, 2.62, 39.02], [-0.78, 0.18, 37.17], [-0.77, 2.12, 37.13], [-2.4, 2.63, 36.31], [-2.4, 4.5, 36.21], [-2.4, 2.06, 34.47], [-2.4, 0.19, 34.34], [-0.7, 4.59, 33.6], [-0.73, 2.75, 33.83], [-4.02, 0.33, 53.22], [-4.02, 2.13, 53.41], [-5.65, 2.61, 52.66], [-5.65, 4.48, 52.56], [-5.65, 2.06, 50.81], [-5.65, 0.19, 50.73], [-4.02, 4.55, 49.93], [-4.02, 2.6, 49.9], [-4.02, 0.18, 48.05], [-4.02, 2.12, 48.01], [-5.65, 2.62, 47.16], [-5.65, 4.49, 47.14], [-5.65, 2.05, 45.37], [-5.65, 0.18, 45.35], [-4.02, 4.56, 44.5], [-4.02, 2.62, 44.46], [-4.02, 0.18, 42.62], [-4.02, 2.12, 42.57], [-5.65, 2.62, 41.73], [-5.65, 4.49, 41.7], [-5.65, 2.05, 39.94], [-5.65, 0.18, 39.91], [-4.02, 4.56, 39.06], [-4.02, 2.62, 39.02], [-4.01, 0.18, 37.17], [-4.02, 2.12, 37.13], [-5.67, 2.62, 36.3], [-5.65, 4.48, 36.31], [-5.67, 2.04, 34.49], [-5.71, 0.17, 34.53], [-4.09, 4.59, 33.6], [-4.06, 2.76, 33.82], [-7.27, 0.33, 53.22], [-7.27, 2.13, 53.41], [-8.9, 2.61, 52.66], [-8.9, 4.48, 52.56], [-8.9, 2.06, 50.81], [-8.9, 0.19, 50.73], [-7.27, 4.55, 49.93], [-7.27, 2.6, 49.9], [-7.27, 0.18, 48.05], [-7.27, 2.12, 48.01], [-8.9, 2.62, 47.16], [-8.9, 4.49, 47.14], [-8.9, 2.05, 45.37], [-8.9, 0.18, 45.35], [-7.27, 4.56, 44.5], [-7.27, 2.62, 44.46], [-7.27, 0.18, 42.62], [-7.27, 2.12, 42.57], [-8.9, 2.62, 41.73], [-8.9, 4.49, 41.7], [-8.9, 2.05, 39.94], [-8.9, 0.18, 39.91], [-7.27, 4.56, 39.06], [-7.27, 2.62, 39.02], [-7.27, 0.17, 37.2], [-7.27, 2.1, 37.15], [-8.88, 2.62, 36.3], [-8.89, 4.48, 36.31], [-8.88, 2.04, 34.5], [-8.84, 0.17, 34.53], [-7.27, 4.56, 33.62], [-7.28, 2.64, 33.33]], "largest_force_eV_per_A": 0.052}, "notes_on_the_results": {"warnings": ["Ca₃BiN's bare levels, and so the dipole, are those of its partly filled plane, and may be far from a real surface's. So may the line-up, where the crystals hardly bond.", "The joined cell has rearranged, moving an atom of Ca in Ca₃BiN by 2.3 Å, and another search could end elsewhere.", "The crystals have begun to react or mix, and the values include that. These atoms have lost at least half of their shortest bonds to their own crystal, and are bonded to the other: 1 Ca of Ca₃BiN (from N to N).", "The comparison with measurements had no search of the whole zone, and took every spin–orbit shift from r²SCAN, so it doesn't test how the edges of Ca₃BiN are found here."]}, "run_times": ["structure search with the learned potential PET-MAD and D3 (146 atoms): 409 s on 16 vCPUs (AMD EPYC).", "r²SCAN+rVV10 potentials and edges of a bulk crystal in our DFT code, 2 runs (5 to 8 atoms): 5 s each on 16 vCPUs (AMD EPYC).", "HSE06 band edges of a bulk crystal in our DFT code, 2 runs (5 to 8 atoms): 7 s each on 16 vCPUs (AMD EPYC).", "r²SCAN+rVV10 relaxation of a slab in our DFT code, 5 runs (50 to 146 atoms): 62 to 866 s each on 16 vCPUs (AMD EPYC, Intel Xeon).", "r²SCAN+rVV10 single point of a slab in our DFT code, 5 runs (50 to 146 atoms): 31 to 201 s each on 16 vCPUs (AMD EPYC, Intel Xeon).", "HSE06 band edges of Ca₃BiN, at listed points and over the zone, in our DFT code (5 atoms): 8 s on 16 vCPUs (AMD EPYC).", "HSE06 band edges of Ca₃BiN over the zone, without and with spin–orbit coupling, each started from r²SCAN, in our DFT code (5 atoms): 58 s on 16 vCPUs (Intel Xeon).", "HSE06 band edges of AlGaN₂, at listed points and over the zone, in our DFT code (8 atoms): 20 s on 16 vCPUs (Intel Xeon)."]}